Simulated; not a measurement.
{"material": "amorphous Si₇₆La₁₈Y₆ oxide", "family": "silicate, aluminate and oxynitride glasses", "design": {"Al": 0, "Mg": 0, "Sr": 0, "La": 18, "Y": 6, "Sc": 0, "Ta": 0, "Ti": 0, "nitrogen": 0}, "nominal_atomic_percent": {"Si": 26.39, "La": 6.25, "Y": 2.08, "O": 65.28}, "method": "One small cell of this glass, which a learned potential quenched from the melt. r²SCAN in the DFT code relaxed the atoms without spin, in a cell whose volume the potential had set, and HSE06 was run on the result. A gap lies between a cell's highest filled and lowest empty levels at Γ, so tail and defect states count. The formation energy is from the elements' crystals and O₂ and N₂ molecules, with no correction. The quench is many orders of magnitude faster than any real melt's, and the glass has no hydrogen or pores, so a deposited film may be denser or lighter. This composition may crystallise or unmix when it is really melted.", "check_against_measurements": "None of these values has been checked against measurements.", "atoms_in_the_cell": {"La": 4, "O": 51, "Si": 21, "Y": 2}, "shows_crystalline_order": false, "formation_energy_ev_per_atom": -3.082, "r2scan_gap_ev": 4.465, "hse06_gap_ev": 5.556, "relaxation": {"converged": true, "steps": 9, "energy_change_ev": -0.172, "largest_force_left_ev_per_angstrom": 0.045}, "structure_from_the_learned_potential": {"cubic_cell_side_angstrom": 10.506, "positions_angstrom": {"La": [[8.164, 0.084, 7.077], [1.45, 6.687, 3.525], [8.561, 3.678, 9.221], [8.162, 6.841, 3.085]], "O": [[5.678, 2.633, 1.053], [1.76, 4.832, 1.682], [0.413, 8.994, 0.416], [6.74, 0.997, 5.663], [9.282, 10.238, 5.151], [1.732, 1.228, 7.133], [10.392, 5.323, 10.163], [9.825, 0.775, 0.885], [4.401, 3.109, 3.58], [8.272, 9.196, 0.0], [7.129, 4.699, 0.278], [4.47, 0.923, 10.027], [6.525, 0.266, 0.995], [2.356, 1.558, 4.507], [3.26, 7.912, 4.589], [2.44, 6.095, 6.147], [3.796, 9.867, 1.437], [10.295, 6.489, 1.828], [1.308, 1.603, 9.813], [2.49, 5.761, 9.885], [4.21, 5.599, 4.317], [4.22, 1.405, 6.242], [9.793, 1.826, 8.097], [8.114, 5.906, 5.069], [9.13, 9.313, 2.484], [2.609, 3.497, 6.371], [6.213, 4.783, 2.734], [1.653, 1.612, 1.968], [2.728, 9.304, 9.556], [7.383, 8.429, 6.972], [7.02, 1.778, 9.291], [5.144, 9.522, 6.276], [4.383, 4.807, 0.83], [6.323, 8.01, 4.441], [10.354, 3.278, 0.82], [7.789, 4.542, 7.399], [8.66, 3.418, 5.176], [9.757, 4.478, 2.879], [5.43, 9.01, 9.981], [4.815, 0.113, 3.907], [0.881, 7.47, 8.795], [0.862, 4.963, 7.831], [0.587, 4.569, 5.109], [0.399, 9.999, 8.497], [10.442, 2.2, 3.878], [6.141, 4.163, 5.344], [0.833, 10.167, 3.511], [3.2, 7.0, 1.794], [6.501, 8.125, 1.695], [10.186, 7.879, 4.265], [5.026, 6.978, 6.492]], "Si": [[5.999, 1.43, 10.447], [6.101, 8.193, 6.057], [1.598, 4.733, 6.407], [9.54, 9.678, 0.94], [9.94, 3.674, 4.27], [2.731, 1.912, 6.08], [0.69, 1.105, 8.357], [5.271, 0.425, 5.458], [5.888, 4.297, 1.175], [5.248, 4.356, 4.039], [7.656, 4.574, 5.814], [6.701, 9.189, 0.519], [1.04, 5.91, 9.169], [0.543, 1.837, 0.727], [3.821, 6.68, 5.485], [4.039, 9.846, 10.337], [1.143, 8.917, 9.46], [3.014, 5.658, 0.922], [1.136, 1.228, 3.524], [9.931, 9.431, 3.973], [0.075, 4.914, 1.359]], "Y": [[4.661, 8.496, 2.976], [4.066, 1.453, 2.388]]}}, "structure_relaxed_by_dft": {"cubic_cell_side_angstrom": 10.506, "positions_angstrom": {"La": [[8.185, 0.067, 7.041], [1.382, 6.631, 3.548], [8.515, 3.715, 9.188], [8.102, 6.796, 3.019]], "O": [[5.67, 2.673, 1.057], [1.777, 4.835, 1.661], [0.393, 8.99, 0.391], [6.727, 0.983, 5.66], [9.297, 10.252, 5.1], [1.737, 1.266, 7.188], [10.456, 5.279, 10.143], [9.823, 0.78, 0.881], [4.383, 3.078, 3.574], [8.242, 9.252, 10.491], [7.157, 4.754, 0.337], [4.441, 0.967, 10.07], [6.471, 0.304, 1.013], [2.331, 1.499, 4.559], [3.244, 7.87, 4.573], [2.455, 6.084, 6.137], [3.771, 9.852, 1.418], [10.25, 6.476, 1.759], [1.3, 1.651, 9.854], [2.531, 5.85, 9.897], [4.209, 5.554, 4.33], [4.229, 1.363, 6.253], [9.785, 1.86, 8.122], [8.075, 5.875, 4.992], [9.106, 9.318, 2.451], [2.701, 3.485, 6.38], [6.198, 4.77, 2.762], [1.644, 1.623, 2.001], [2.728, 9.317, 9.545], [7.401, 8.424, 6.892], [6.998, 1.819, 9.3], [5.121, 9.471, 6.21], [4.407, 4.855, 0.838], [6.282, 7.948, 4.399], [10.305, 3.278, 0.888], [7.772, 4.609, 7.379], [8.688, 3.408, 5.22], [9.899, 4.529, 2.969], [5.436, 9.077, 9.936], [4.821, 0.121, 3.883], [0.883, 7.477, 8.786], [0.957, 4.944, 7.863], [0.631, 4.499, 5.19], [0.396, 10.036, 8.516], [10.43, 2.166, 3.916], [6.147, 4.092, 5.346], [0.828, 10.141, 3.462], [3.173, 6.998, 1.842], [6.461, 8.156, 1.664], [10.143, 7.861, 4.226], [5.047, 6.943, 6.485]], "Si": [[5.987, 1.474, 10.449], [6.104, 8.159, 6.021], [1.673, 4.707, 6.435], [9.525, 9.684, 0.919], [9.975, 3.66, 4.325], [2.754, 1.89, 6.107], [0.674, 1.15, 8.398], [5.274, 0.392, 5.454], [5.903, 4.33, 1.193], [5.236, 4.316, 4.057], [7.647, 4.566, 5.794], [6.676, 9.237, 0.514], [1.081, 5.917, 9.178], [0.526, 1.853, 0.764], [3.84, 6.665, 5.473], [4.037, 9.871, 10.329], [1.143, 8.931, 9.448], [3.029, 5.685, 0.932], [1.123, 1.207, 3.548], [9.915, 9.422, 3.931], [0.102, 4.909, 1.352]], "Y": [[4.645, 8.49, 2.982], [4.109, 1.43, 2.347]]}}, "run_times": ["a learned potential's quench at 7 K/ps in LAMMPS, 4 melts to a run, 4 runs (398 to 400 atoms): 4,195 to 4,269 s each on 4 vCPUs (AMD EPYC).", "a learned potential's quench of 6 small cells in LAMMPS (78 atoms): 276 s on 4 vCPUs (AMD EPYC).", "r²SCAN relaxation, 6 runs (78 to 83 atoms): 32 to 57 s each on 16 vCPUs (AMD EPYC, Intel Xeon).", "r²SCAN single point, 6 runs (78 to 83 atoms): 6 to 10 s each on 16 vCPUs (AMD EPYC, Intel Xeon).", "HSE06 single point, 6 runs (78 to 83 atoms): 13 to 20 s each on 16 vCPUs (AMD EPYC, Intel Xeon)."]}